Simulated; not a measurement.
{"series": "Single impacts of Ar on a free monolayer of h-BN, along the normal, aimed at a point 0.1 Å from the highest B atom", "what_changes": "the impact's energy", "about": "These values are gathered from the members' own records, and the series may have further members that aren't given here. A pair of members is compared in the methods that have both. The methods disagree on it if two put it in opposite orders, each by more than any stated margin, and it's otherwise too close to tell if one is within that margin. Signs are counted likewise. A percentage is null where the mean size is within the margin. Agreement between methods doesn't show that they're right.", "quantities": [{"quantity": "the share of its energy that the projectile takes away, in %", "methods_and_checks": ["Each value is from one trajectory of a neutral atom into a slab at rest, by Born–Oppenheimer dynamics in VASP in the functional that is named. It hasn't been checked against measurements. The periodic cells are small, which can change what leaves and the damage. Such cells were tested against much larger ones with Ar, on a learned potential. Where either cell lost an atom off its top, both lost as many in about 70%. The counts of broken bonds differed by 28% of their mean. Bonds are judged by distance."], "members": [{"member": "15 eV", "note": "In r²SCAN: The Ar is reflected, and keeps 0.87 eV (5.8% of its energy). Nothing else leaves within 193 fs. No bond is left broken or new.", "r²SCAN": 5.8, "PBEsol": 5.4, "RPBE": 7.3}, {"member": "25 eV", "note": "In r²SCAN: The Ar is reflected, and keeps 0.83 eV (3.3% of its energy). Nothing else leaves within 194 fs. No bond is left broken or new.", "r²SCAN": 3.3}, {"member": "35 eV", "note": "In r²SCAN: The Ar is reflected, and keeps 1.10 eV (3.1% of its energy). Nothing else leaves within 275 fs. No bond is left broken or new.", "r²SCAN": 3.1}, {"member": "50 eV", "note": "In r²SCAN: The Ar is reflected, and keeps 1.36 eV (2.7% of its energy). Knocked out through the back: B. Once relaxed, the slab's remaining atoms are within 0.3 Å of their places, and no bond between them is broken or new. Its own record lists a doubt.", "r²SCAN": 2.7}, {"member": "75 eV", "note": "In r²SCAN: The Ar goes right through the slab, and keeps 8.33 eV (11.1% of its energy). Knocked out through the back: B. Once relaxed, the slab's remaining atoms are within 0.3 Å of their places, and no bond between them is broken or new. Its own record lists a doubt.", "r²SCAN": 11.1}]}, {"quantity": "the projectile's greatest depth beneath the host's highest atom, in Å", "methods_and_checks": ["Each value is from one trajectory of a neutral atom into a slab at rest, by Born–Oppenheimer dynamics in VASP in the functional that is named. It hasn't been checked against measurements."], "members": [{"member": "15 eV", "r²SCAN": -1.13, "PBEsol": -1.1, "RPBE": -1.13}, {"member": "25 eV", "r²SCAN": -0.87}, {"member": "35 eV", "r²SCAN": -0.6}, {"member": "50 eV", "note": "Its own record lists a doubt.", "r²SCAN": 0.22}, {"member": "75 eV", "note": "It goes right through the slab. Its own record lists a doubt."}]}, {"quantity": "the greatest kinetic energy of any of the slab's atoms, in eV", "methods_and_checks": ["Each value is from one trajectory of a neutral atom into a slab at rest, by Born–Oppenheimer dynamics in VASP in the functional that is named. It hasn't been checked against measurements."], "members": [{"member": "15 eV", "r²SCAN": 1.99, "PBEsol": 2.3, "RPBE": 2.03}, {"member": "25 eV", "r²SCAN": 5.27}, {"member": "35 eV", "r²SCAN": 9.66}, {"member": "50 eV", "note": "Its own record lists a doubt.", "r²SCAN": 17.35}, {"member": "75 eV", "note": "Its own record lists a doubt.", "r²SCAN": 31.67}]}, {"quantity": "the potential energy at the step with the greatest force on the projectile, in eV", "methods_and_checks": ["Single points in VASP on structures from one r²SCAN trajectory for each member, counted from the slab at rest and the projectile far away. All the methods share those structures, and what an impact leaves is partly chance, so their agreement doesn't make a jump between members a trend. No such energy has been checked against a measurement."], "members": [{"member": "15 eV", "r²SCAN": 8.72, "r²SCAN+rVV10": 8.57, "PBEsol": 8.04, "RPBE": 9.1}, {"member": "25 eV", "r²SCAN": 13.38, "r²SCAN+rVV10": 13.24, "PBEsol": 12.49, "RPBE": 13.74}, {"member": "35 eV", "r²SCAN": 17.39, "r²SCAN+rVV10": 17.24, "PBEsol": 16.34, "RPBE": 17.73, "HSE06": 17.25}, {"member": "50 eV", "note": "Its own record lists a doubt.", "r²SCAN": 21.88, "r²SCAN+rVV10": 21.74, "PBEsol": 20.73, "RPBE": 22.21}, {"member": "75 eV", "note": "Its own record lists a doubt.", "r²SCAN": 30.11, "r²SCAN+rVV10": 29.97, "PBEsol": 28.73, "RPBE": 30.38}], "agreement": {"margin": 0.2, "all methods": {"on_each_member's_sign": {"agree": 5, "disagree": 0}, "on_each_pair's_order": {"agree": 10, "disagree": 0}}, "r²SCAN+rVV10 against r²SCAN": {"on_each_member's_sign": {"agree": 5, "disagree": 0}, "on_each_pair's_order": {"agree": 10, "disagree": 0}, "mean_difference": -0.144, "mean_absolute_difference_as_percent_of_the_mean_size": 0.8, "mean_absolute_difference_in_changes_between_members_as_percent_of_their_mean_size": 0.1}, "PBEsol against r²SCAN": {"on_each_member's_sign": {"agree": 5, "disagree": 0}, "on_each_pair's_order": {"agree": 10, "disagree": 0}, "mean_difference": -1.03, "mean_absolute_difference_as_percent_of_the_mean_size": 5.6, "mean_absolute_difference_in_changes_between_members_as_percent_of_their_mean_size": 3.2}, "RPBE against r²SCAN": {"on_each_member's_sign": {"agree": 5, "disagree": 0}, "on_each_pair's_order": {"agree": 10, "disagree": 0}, "mean_difference": 0.336, "mean_absolute_difference_as_percent_of_the_mean_size": 1.8, "mean_absolute_difference_in_changes_between_members_as_percent_of_their_mean_size": 0.5}}}, {"quantity": "the lasting energy of the relaxed slab and of all that left it, in eV", "methods_and_checks": ["Single points in VASP on structures from one r²SCAN trajectory for each member, counted from the slab at rest and the projectile far away. All the methods share those structures, and what an impact leaves is partly chance, so their agreement doesn't make a jump between members a trend. No such energy has been checked against a measurement. The periodic cells are small, which can change what leaves and the damage. Such cells were tested against much larger ones with Ar, on a learned potential. Where either cell lost an atom off its top, both lost as many in about 70%. The counts of broken bonds differed by 28% of their mean. Bonds are judged by distance."], "members": [{"member": "15 eV", "note": "No bond is left broken or new."}, {"member": "25 eV", "note": "No bond is left broken or new."}, {"member": "35 eV", "note": "No bond is left broken or new."}, {"member": "50 eV", "note": "One k-point couples the damage to its periodic images, so each method's value includes +0.00 eV, by which a shifted 2×2 mesh changes r²SCAN's on the same structures. Its own record lists a doubt.", "r²SCAN": 16.3, "r²SCAN+rVV10": 16.38, "PBEsol": 17.0, "RPBE": 15.57}, {"member": "75 eV", "note": "One k-point couples the damage to its periodic images, so each method's value includes +0.00 eV, by which a shifted 2×2 mesh changes r²SCAN's on the same structures. Its own record lists a doubt.", "r²SCAN": 16.28, "r²SCAN+rVV10": 16.35, "PBEsol": 16.97, "RPBE": 15.6}], "agreement": {"margin": 0.3, "all methods": {"on_each_member's_sign": {"agree": 2, "disagree": 0}, "on_each_pair's_order": {"agree": 0, "disagree": 0, "too_close_to_tell": 1}}, "r²SCAN+rVV10 against r²SCAN": {"on_each_member's_sign": {"agree": 2, "disagree": 0}, "on_each_pair's_order": {"agree": 0, "disagree": 0, "too_close_to_tell": 1}, "mean_difference": 0.075, "mean_absolute_difference_as_percent_of_the_mean_size": 0.5, "mean_absolute_difference_in_changes_between_members_as_percent_of_their_mean_size": null}, "PBEsol against r²SCAN": {"on_each_member's_sign": {"agree": 2, "disagree": 0}, "on_each_pair's_order": {"agree": 0, "disagree": 0, "too_close_to_tell": 1}, "mean_difference": 0.695, "mean_absolute_difference_as_percent_of_the_mean_size": 4.3, "mean_absolute_difference_in_changes_between_members_as_percent_of_their_mean_size": null}, "RPBE against r²SCAN": {"on_each_member's_sign": {"agree": 2, "disagree": 0}, "on_each_pair's_order": {"agree": 0, "disagree": 0, "too_close_to_tell": 1}, "mean_difference": -0.705, "mean_absolute_difference_as_percent_of_the_mean_size": 4.3, "mean_absolute_difference_in_changes_between_members_as_percent_of_their_mean_size": null}}}]}